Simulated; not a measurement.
{"material": "Pnna GeAsSe(001) on I4/mmm Ca₄Sb₂O(001)", "family": "junctions of semiconductors and insulators", "design": {"substrate": "Ca4Sb2O", "film": "GeAsSe", "fit": 1}, "method": "One abrupt interface between two stoichiometric slabs in vacuum, at 0 K, with the film strained to the substrate. Indices are on the axes of each space group's standard setting. Each crystal was relaxed beforehand in r²SCAN+rVV10 in VASP. The learned potential PET-MAD ranked its faces and endings, and with D3 chose the arrangement, and but for magnetic metals and some other magnets set the film's thinning and inner displacements and each slab's far face, which DFT holds as they are. r²SCAN+rVV10 in our DFT code (PAW, 480 eV, dipole correction) relaxed up to 6 Å on each side of the interface, and the same atoms of each slab alone, for up to three pairs of endings. The values are those of the pair with the highest work of separation less the cost of its two cuts, which is the potential's less what the bare slabs gain in DFT. Band edges are those of the unstrained bulk crystals in HSE06, plus any spin–orbit shift from r²SCAN in VASP, lined up by the atoms' potentials in each slab's middle, and followed to the interface along any field there.", "check_against_measurements": {"summary": "The valence offsets were compared with published measurements on 103 pairs, whatever face was measured, and the conduction offsets on 40, many of them derived from measured gaps. They were 0.91 and 0.93 eV off (root mean square). Half of the valence offsets were within 0.38 eV, but 19 missed by over 1 eV, and the worst by 3.9 eV. Sorted afterwards, those with a face that is said to be made neutral by a partly filled plane, or with a warning of a field, did no better than predicting no change, and those with a gap of over 6 eV were about 1.2 eV off. The work and the dipole are unchecked. About a fifth of the library was added after this comparison: most of its magnets, ordered alloys and semimetals, every crystal of over 24 atoms, and those with Pr, Nd or a noble gas.", "properties": {"valence offset": {"bar": "missed, with a mean error in a change of 0.92 eV, against a bar of 0.35 and 1.76 for predicting no change", "least_change_taken_as_resolved": "0.95 eV"}, "conduction offset": {"bar": "missed, with a mean error in a change of 0.70 eV, against a bar of 0.35 and 1.42 for predicting no change", "least_change_taken_as_resolved": "0.95 eV"}}}, "known_limit": "Our DFT code often warns that a k-mesh, which is shifted off Γ, lacks the crystal's symmetry. For 107 bulk crystals with that warning, the HSE06 gaps were within 0.1 eV of VASP's. Its effect on the slabs is untested.", "warnings": ["Nothing tests how far the two crystals would react in time, or whether this interface could be grown. Other faces, endings or oxygen contents can give very different values."], "substrate": {"formula": "Ca4Sb2O", "space_group": "I4/mmm", "lattice_lengths_A": [4.679, 4.679, 16.253], "face": "(001)", "cells_in_the_ending": 1, "outer_planes_before_relaxing": "Ca, Sb at 0.4 Å, Ca₂O at 2.7 Å", "on_the_relaxed_bare_face": "each element's outermost atom lies at a depth of 0.0 Å for Ca, 0.2 Å for Sb and 2.5 Å for O", "hse06_gap_eV": 1.36, "r2scan_rvv10_gap_without_spin_orbit_coupling_eV": 1.24, "spin_orbit_coupling_included": true, "bare_ionisation_energy_eV": 4.02, "bare_electron_affinity_eV": 2.66}, "film": {"formula": "GeAsSe", "space_group": "Pnna", "lattice_lengths_A": [5.091, 10.189, 11.843], "face": "(001)", "cells_in_the_ending": 1, "outer_planes_before_relaxing": "As₂Se₂, Ge₃ at 1.6 Å, Ge at 1.8 Å", "on_the_relaxed_bare_face": "each element's outermost atom lies at a depth of 0.0 Å for Se, 0.3 Å for As and 1.5 Å for Ge", "note": "The lattice lengths are the unstrained crystal's, and the bare levels the strained film's.", "hse06_gap_eV": 2.28, "r2scan_rvv10_gap_without_spin_orbit_coupling_eV": 1.83, "spin_orbit_coupling_included": true, "bare_ionisation_energy_eV": 6.11, "bare_electron_affinity_eV": 3.83}, "fit": "2 cells of GeAsSe(001) on 5 of Ca₄Sb₂O(001), with [010] along [2-10], in 109.5 Å² and 201 atoms; the film is strained by +2.8% and +2.7% in the plane and −2.8% along its normal", "values": {"valence_offset_eV": -1.71, "conduction_offset_eV": -0.8, "work_of_separation_J_per_m2": 0.41, "shortest_distance_across_A": 3.21, "interface_dipole_eV": 0.38, "alignment": "staggered (type II), with the lower conduction edge in GeAsSe and the higher valence edge in Ca₄Sb₂O"}, "standard_errors": {}, "definitions": {"valence_offset_eV": "The film's valence edge less the substrate's.", "conduction_offset_eV": "The film's conduction edge less the substrate's.", "work_of_separation_J_per_m2": "The energy to part the interface into two relaxed slabs, with the film still strained.", "shortest_distance_across_A": "The shortest distance between an atom of the substrate and one of the film.", "interface_dipole_eV": "How far joining raises the film's levels against the substrate's, from where a common vacuum level puts them."}, "search": ["the learned potential PET-MAD, with D3's dispersion, relaxed 32 placings, and has a work of separation of 0.51 J/m² for this one", "Ca₄Sb₂O ends, before relaxing and in one cell of its face, in Ca, Sb at 0.4 Å, Ca₂O at 2.7 Å", "GeAsSe ends, before relaxing and in one cell of its face, in As₂Se₂, Ge₃ at 1.6 Å, Ge at 1.8 Å"], "other_endings": [], "bonding": "shortest distance across 3.21 Å (Se–Ca, the film's atom first); contacts within 1.17 times their covalent radii and 0.7 Å of both atoms' shortest: Se–Ca 3.7 per nm² at 3.21–3.28 Å, As–Ca 1.8 per nm² at 3.22 Å", "structure": {"cell_A": [[4.679, 9.358, 0.0], [-9.358, 4.679, 0.0], [0.0, 0.0, 60.48]], "symbols": "Ca Sb Ca Ca O Sb Ca Ca Sb Ca Ca O Sb Ca Ca Sb Ca Ca O Sb Ca Ca Sb Ca Ca O Sb Ca Ca Sb Ca Ca O Sb Ca Ca Sb Ca Ca O Sb Ca Ca Sb Ca Ca O Sb Ca Ca Sb Ca Ca O Sb Ca Ca Sb Ca Ca O Sb Ca Ca Sb Ca Ca O Sb Ca Ca Sb Ca Ca O Sb Ca Ca Sb Ca Ca O Sb Ca Ca Sb Ca Ca O Sb Ca Ca Sb Ca Ca O Sb Ca Ca Sb Ca Ca O Sb Ca Se Se As As Ge Ge Ge Ge As As Se Se Se Se As As Ge Ge Ge Ge As As Se Se Se Se As As Ge Ge Ge Ge As As Se Se Se Se As As Ge Ge Ge Ge As As Se Se Se Se As As Ge Ge Ge Ge As As Se Se Se Se As As Ge Ge Ge Ge As As Se Se Se Se As As Ge Ge Ge Ge As As Se Se Se Se As As Ge Ge Ge Ge As As Se Se", "substrate_atoms": 105, "positions_from_the_learned_potential_A": [[-4.68, 4.68, 7.81], [-2.34, 7.02, 8.05], [-2.34, 9.35, 10.34], [0.0, 7.02, 10.34], [-0.0, 9.36, 10.28], [-2.34, 7.02, 12.6], [-0.0, 9.36, 13.03], [-2.34, 7.02, 15.78], [-0.0, 9.36, 16.2], [-0.0, 7.02, 18.47], [-2.34, 9.36, 18.47], [-2.34, 7.02, 18.47], [-0.0, 9.36, 20.73], [-2.34, 7.02, 21.15], [-4.68, 4.68, 23.91], [-2.34, 7.02, 24.33], [-2.36, 4.67, 26.59], [-4.68, 7.02, 26.6], [-4.68, 4.68, 26.32], [-2.36, 6.95, 28.82], [-0.01, 9.31, 29.19], [-4.68, 9.36, 7.81], [-2.34, 11.7, 8.05], [-7.02, 4.68, 10.34], [0.0, 11.7, 10.34], [-4.68, 4.68, 10.28], [-2.34, 11.7, 12.6], [-4.68, 4.68, 13.03], [-2.34, 11.7, 15.78], [-4.68, 4.68, 16.2], [-0.0, 11.7, 18.47], [-7.02, 4.68, 18.47], [-2.34, 11.7, 18.47], [-4.68, 4.68, 20.73], [-2.34, 11.7, 21.15], [-4.68, 9.36, 23.91], [-2.34, 11.7, 24.33], [-2.37, 9.34, 26.6], [-4.66, 11.67, 26.61], [-4.68, 9.36, 26.32], [-2.34, 11.69, 28.87], [-4.71, 4.64, 29.76], [-4.68, 14.04, 7.81], [-7.02, 7.02, 8.05], [-7.02, 9.35, 10.34], [-4.68, 7.02, 10.34], [-4.68, 9.36, 10.28], [-7.02, 7.02, 12.6], [-4.68, 9.36, 13.03], [-7.02, 7.02, 15.78], [-4.68, 9.36, 16.2], [-4.68, 7.02, 18.47], [2.34, 4.68, 18.47], [-7.02, 7.02, 18.47], [-4.68, 9.36, 20.73], [-7.02, 7.02, 21.15], [-9.36, 4.68, 23.91], [-7.02, 7.02, 24.33], [-6.98, 4.69, 26.6], [0.01, 2.38, 26.59], [-9.35, 4.68, 26.67], [-7.0, 7.08, 28.81], [-4.64, 9.37, 29.77], [0.0, 4.68, 7.81], [2.34, 7.02, 8.05], [2.34, 9.35, 10.34], [-4.68, 11.7, 10.34], [-4.68, 14.04, 10.28], [2.34, 7.02, 12.6], [4.68, 9.36, 13.03], [2.34, 7.02, 15.78], [4.68, 9.36, 16.2], [-4.68, 11.7, 18.47], [2.34, 9.36, 18.47], [2.34, 7.02, 18.47], [4.68, 9.36, 20.73], [2.34, 7.02, 21.15], [0.0, 4.68, 23.91], [2.34, 7.02, 24.33], [-7.0, 9.36, 26.59], [-0.01, 6.98, 26.59], [0.0, 4.68, 26.38], [2.36, 7.02, 28.87], [0.02, 0.04, 29.19], [0.0, 9.36, 7.81], [-2.34, 2.34, 8.05], [-2.34, 4.68, 10.34], [0.0, 2.34, 10.34], [-0.0, 4.68, 10.28], [-2.34, 2.34, 12.6], [-0.0, 4.68, 13.03], [-2.34, 2.34, 15.78], [-0.0, 4.68, 16.2], [-0.0, 2.34, 18.47], [-2.34, 4.68, 18.47], [-2.34, 2.34, 18.47], [-0.0, 4.68, 20.73], [-2.34, 2.34, 21.15], [0.0, 9.36, 23.91], [-2.34, 2.34, 24.33], [2.34, 9.35, 26.6], [-4.69, 2.36, 26.61], [-0.01, 9.35, 26.67], [-2.36, 2.33, 28.87], [0.01, 4.68, 29.56], [-0.11, 6.53, 52.67], [0.1, 2.8, 52.67], [-3.52, 13.24, 52.37], [3.51, 7.79, 52.38], [-0.0, 4.66, 51.21], [-8.44, 5.95, 51.01], [-5.61, 10.4, 51.02], [2.33, 9.34, 50.8], [-6.64, 7.0, 49.64], [1.96, 4.67, 49.65], [0.79, 8.27, 49.36], [-0.8, 1.06, 49.36], [-7.81, 4.53, 46.86], [3.12, 7.14, 46.85], [-0.38, 5.84, 46.61], [0.38, 3.47, 46.61], [-4.69, 12.85, 45.39], [1.39, 6.89, 45.21], [-1.4, 2.42, 45.22], [-7.02, 8.16, 45.04], [1.15, 8.94, 43.82], [3.5, 9.74, 43.81], [-6.94, 6.29, 43.58], [2.26, 5.36, 43.58], [-0.09, 6.52, 41.1], [0.07, 2.78, 41.1], [-3.53, 13.25, 40.85], [3.49, 7.76, 40.86], [-0.01, 4.65, 39.64], [-8.42, 5.94, 39.46], [-5.64, 10.39, 39.47], [2.33, 9.33, 39.29], [-6.64, 6.98, 38.07], [1.94, 4.66, 38.07], [0.77, 8.29, 37.83], [-0.8, 1.01, 37.83], [-7.92, 4.48, 35.44], [3.02, 7.13, 35.12], [-0.33, 5.87, 34.9], [0.3, 3.46, 34.9], [-4.71, 12.93, 33.81], [1.41, 6.83, 33.41], [-1.44, 2.51, 33.41], [-6.99, 8.06, 33.5], [1.15, 8.96, 32.14], [3.51, 9.75, 32.14], [-6.8, 6.07, 32.13], [2.25, 5.13, 31.82], [-4.79, 8.87, 52.67], [-4.58, 5.14, 52.67], [1.16, 10.91, 52.37], [-1.17, 10.13, 52.38], [-4.68, 7.0, 51.21], [-3.76, 3.62, 51.01], [-0.93, 8.06, 51.02], [-2.35, 11.68, 50.8], [-1.96, 4.66, 49.64], [-2.72, 7.01, 49.65], [-3.89, 10.61, 49.36], [-5.48, 3.4, 49.36], [-3.13, 2.19, 46.86], [-1.56, 9.48, 46.85], [-5.06, 8.18, 46.61], [-4.29, 5.81, 46.61], [-0.01, 10.52, 45.39], [-3.29, 9.23, 45.21], [-6.08, 4.76, 45.22], [-2.34, 5.82, 45.04], [-3.53, 11.28, 43.82], [-1.18, 12.08, 43.81], [-2.26, 3.95, 43.58], [-2.42, 7.7, 43.58], [-4.77, 8.86, 41.1], [-4.61, 5.12, 41.1], [1.15, 10.91, 40.85], [-1.19, 10.1, 40.86], [-4.69, 6.99, 39.64], [-3.75, 3.6, 39.46], [-0.96, 8.05, 39.47], [-2.35, 11.67, 39.29], [-1.96, 4.64, 38.07], [-2.74, 7.0, 38.07], [-3.91, 10.63, 37.83], [-5.47, 3.35, 37.83], [-3.06, 2.22, 35.12], [-1.47, 9.53, 35.43], [-5.14, 8.17, 35.18], [-4.24, 5.84, 35.18], [-0.0, 10.46, 33.81], [-3.33, 9.35, 33.93], [-6.06, 4.68, 33.93], [-2.39, 5.96, 33.5], [-3.53, 11.29, 32.37], [-1.17, 12.1, 32.37], [-2.26, 4.22, 31.81], [-2.58, 7.95, 32.13]], "relaxed_positions_A": [[-4.68, 4.68, 7.81], [-2.34, 7.02, 8.05], [-2.34, 9.35, 10.34], [0.0, 7.02, 10.34], [-0.0, 9.36, 10.28], [-2.34, 7.02, 12.6], [0.0, 9.36, 13.03], [-2.34, 7.02, 15.78], [0.0, 9.36, 16.2], [0.0, 7.02, 18.47], [-2.34, 9.36, 18.47], [-2.34, 7.02, 18.47], [0.0, 9.36, 20.73], [-2.34, 7.02, 21.15], [-4.68, 4.68, 23.91], [-2.34, 7.02, 24.33], [-2.36, 4.67, 26.57], [-4.68, 7.02, 26.58], [-4.69, 4.68, 26.38], [-2.36, 6.95, 28.83], [-0.02, 9.32, 29.15], [-4.68, 9.36, 7.81], [-2.34, 11.7, 8.05], [-7.02, 4.68, 10.34], [0.0, 11.7, 10.34], [-4.68, 4.68, 10.28], [-2.34, 11.7, 12.6], [-4.68, 4.68, 13.03], [-2.34, 11.7, 15.78], [-4.68, 4.68, 16.2], [0.0, 11.7, 18.47], [-7.02, 4.68, 18.47], [-2.34, 11.7, 18.47], [-4.68, 4.68, 20.73], [-2.34, 11.7, 21.15], [-4.68, 9.36, 23.91], [-2.34, 11.7, 24.33], [-2.37, 9.34, 26.58], [-4.66, 11.67, 26.59], [-4.67, 9.36, 26.37], [-2.34, 11.7, 28.86], [-4.73, 4.64, 29.62], [-4.68, 14.04, 7.81], [-7.02, 7.02, 8.05], [-7.02, 9.35, 10.34], [-4.68, 7.02, 10.34], [-4.68, 9.36, 10.28], [-7.02, 7.02, 12.6], [-4.68, 9.36, 13.03], [-7.02, 7.02, 15.78], [-4.68, 9.36, 16.2], [-4.68, 7.02, 18.47], [2.34, 4.68, 18.47], [-7.02, 7.02, 18.47], [-4.68, 9.36, 20.73], [-7.02, 7.02, 21.15], [-9.36, 4.68, 23.91], [-7.02, 7.02, 24.33], [-6.99, 4.69, 26.58], [0.01, 2.38, 26.58], [-9.35, 4.69, 26.7], [-6.99, 7.09, 28.83], [-4.63, 9.39, 29.63], [0.0, 4.68, 7.81], [2.34, 7.02, 8.05], [2.34, 9.35, 10.34], [-4.68, 11.7, 10.34], [-4.68, 14.04, 10.28], [2.34, 7.02, 12.6], [4.68, 9.36, 13.03], [2.34, 7.02, 15.78], [4.68, 9.36, 16.2], [-4.68, 11.7, 18.47], [2.34, 9.36, 18.47], [2.34, 7.02, 18.47], [4.68, 9.36, 20.73], [2.34, 7.02, 21.15], [0.0, 4.68, 23.91], [2.34, 7.02, 24.33], [-7.0, 9.36, 26.58], [-0.01, 6.98, 26.58], [0.0, 4.68, 26.49], [2.36, 7.03, 28.87], [0.02, 0.04, 29.15], [0.0, 9.36, 7.81], [-2.34, 2.34, 8.05], [-2.34, 4.68, 10.34], [0.0, 2.34, 10.34], [-0.0, 4.68, 10.28], [-2.34, 2.34, 12.6], [0.0, 4.68, 13.03], [-2.34, 2.34, 15.78], [0.0, 4.68, 16.2], [0.0, 2.34, 18.47], [-2.34, 4.68, 18.47], [-2.34, 2.34, 18.47], [0.0, 4.68, 20.73], [-2.34, 2.34, 21.15], [0.0, 9.36, 23.91], [-2.34, 2.34, 24.33], [2.34, 9.36, 26.58], [-4.69, 2.37, 26.59], [-0.0, 9.35, 26.7], [-2.36, 2.33, 28.87], [-0.0, 4.68, 29.43], [-0.11, 6.55, 52.63], [0.1, 2.82, 52.63], [-3.51, 13.27, 52.34], [3.51, 7.81, 52.34], [-0.0, 4.68, 51.17], [-8.44, 5.98, 50.98], [-5.61, 10.42, 50.98], [2.33, 9.36, 50.76], [-6.64, 7.02, 49.61], [1.96, 4.69, 49.61], [0.79, 8.29, 49.32], [-0.8, 1.08, 49.32], [-7.81, 4.55, 46.82], [3.12, 7.16, 46.81], [-0.38, 5.86, 46.57], [0.39, 3.49, 46.57], [-4.69, 12.88, 45.35], [1.39, 6.91, 45.17], [-1.4, 2.44, 45.18], [-7.02, 8.19, 45.0], [1.15, 8.96, 43.78], [3.5, 9.76, 43.77], [-6.94, 6.31, 43.55], [2.26, 5.38, 43.54], [-0.09, 6.54, 41.06], [0.07, 2.8, 41.06], [-3.53, 13.27, 40.82], [3.49, 7.78, 40.83], [-0.01, 4.67, 39.6], [-8.42, 5.96, 39.43], [-5.64, 10.41, 39.43], [2.33, 9.35, 39.25], [-6.64, 7.0, 38.03], [1.94, 4.68, 38.03], [0.77, 8.31, 37.79], [-0.79, 1.03, 37.79], [-7.93, 4.54, 35.43], [3.04, 7.07, 35.1], [-0.33, 5.87, 34.85], [0.31, 3.48, 34.85], [-4.7, 12.94, 33.82], [1.42, 6.82, 33.37], [-1.44, 2.52, 33.37], [-6.99, 8.11, 33.41], [1.16, 8.97, 32.12], [3.5, 9.74, 32.12], [-6.82, 6.11, 32.08], [2.22, 5.18, 31.7], [-4.79, 8.89, 52.63], [-4.58, 5.16, 52.63], [1.16, 10.93, 52.34], [-1.17, 10.15, 52.34], [-4.68, 7.02, 51.17], [-3.76, 3.64, 50.98], [-0.93, 8.08, 50.98], [-2.34, 11.7, 50.76], [-1.96, 4.68, 49.61], [-2.72, 7.03, 49.61], [-3.89, 10.63, 49.32], [-5.48, 3.42, 49.32], [-3.13, 2.21, 46.82], [-1.56, 9.5, 46.81], [-5.06, 8.2, 46.57], [-4.29, 5.83, 46.57], [-0.01, 10.54, 45.35], [-3.29, 9.25, 45.17], [-6.08, 4.78, 45.18], [-2.34, 5.85, 45.0], [-3.53, 11.3, 43.78], [-1.18, 12.1, 43.77], [-2.26, 3.97, 43.55], [-2.42, 7.72, 43.54], [-4.77, 8.88, 41.06], [-4.61, 5.14, 41.06], [1.15, 10.93, 40.82], [-1.19, 10.12, 40.83], [-4.69, 7.01, 39.6], [-3.74, 3.62, 39.43], [-0.96, 8.07, 39.43], [-2.35, 11.69, 39.25], [-1.96, 4.66, 38.03], [-2.73, 7.02, 38.03], [-3.91, 10.65, 37.79], [-5.47, 3.37, 37.79], [-3.07, 2.28, 35.09], [-1.46, 9.48, 35.43], [-5.14, 8.17, 35.13], [-4.25, 5.86, 35.13], [0.0, 10.44, 33.82], [-3.29, 9.32, 33.89], [-6.09, 4.7, 33.89], [-2.39, 5.91, 33.41], [-3.51, 11.3, 32.38], [-1.19, 12.09, 32.37], [-2.23, 4.16, 31.7], [-2.56, 7.92, 32.08]], "largest_force_eV_per_A": 0.025}, "run_times": ["structure search with the learned potential PET-MAD and D3 (201 atoms): 461 s on 16 vCPUs (AMD EPYC).", "r²SCAN+rVV10 potentials and edges of a bulk crystal in our DFT code, 2 runs (7 to 24 atoms): 9 to 32 s each on 16 vCPUs (AMD EPYC, Intel Xeon).", "HSE06 band edges of a bulk crystal in our DFT code (7 atoms): 9 s on 16 vCPUs (AMD EPYC).", "HSE06 band edges of a bulk crystal in our DFT code (24 atoms): 33 s on 60 vCPUs (Intel Xeon).", "r²SCAN+rVV10 relaxation of a slab in our DFT code, 3 runs (96 to 201 atoms): 36 to 1,670 s each on 16 vCPUs (AMD EPYC).", "r²SCAN+rVV10 single point of a slab in our DFT code, 3 runs (96 to 201 atoms): 42 to 414 s each on 16 vCPUs (AMD EPYC)."]}